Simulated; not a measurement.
{"formula": "Cs3GdV2O8", "space_group": "P-3m1", "property": "Bader charges", "method": {"name": "r²SCAN, with Bader's analysis of the density", "program": "our DFT code", "known_error": "In our tests on over 100 crystals, our DFT code's and VASP's mean charges of an element differed by 0.01 e in the median, and by about 0.3 e at most, in perchlorates, where our DFT code's match a calculation with all the electrons."}, "notes": ["Sites are numbered by element in the order of the structure's list, and are given only where an element's atoms differ by 0.05 e or more.", "A Bader charge is not an oxidation state: in a salt it's usually smaller, and in an alloy it also counts how the atoms share the space.", "Our own script averages the atoms' charges, and gives any maximum of the density on a bond between two like atoms of a non-metal or metalloid to those atoms.", "The remaining notes are on the crystal's structure and ground state.", "In a wide-gap oxide of Ti, V, Nb, Ta, Mo or W, the gap in r²SCAN is typically 0 to 15% below the measured edge of absorption, by our tests.", "r²SCAN can choose the wrong magnetic order, or give one to a crystal that really has none."], "caution": "The crystal's structure or ground state is in some doubt; see the notes after the results.", "values": {"mean_charges_e": {"Cs": 0.87, "Gd": 2.23, "V": 2.23, "O": -1.16}, "charges_of_unlike_sites_e": {"O1": -1.05, "O2": -1.2}, "mean_basin_volumes_Å3": {"Cs": 34.1, "Gd": 14.8, "V": 7.4, "O": 17.5}}, "structure": {"cell": {"a": 6.135, "c": 8.337}, "sites": [["Cs", "1a", 0, 0, 0], ["Cs", "2d", "1/3", "2/3", 0.2731], ["Gd", "1b", 0, 0, 0.5], ["V", "2d", "1/3", "2/3", 0.7242], ["O", "2d", "1/3", "2/3", 0.9229], ["O", "6i", 0.1784, 0.8216, 0.6578]], "relaxed_in": "r²SCAN", "starting_structure": "a guess, made by putting other elements into another crystal's structure, and relaxing or resizing it with learned potentials"}, "ground_state": {"method": "r²SCAN", "program": "our DFT code", "energy_above_hull_meV_per_atom": 0, "magnetic_order": "ferromagnetic", "kind_of_order_is_decided_in_this_method": false}, "notes_on_the_results": {"notes": ["The remaining notes are on the crystal's structure and ground state.", "The magnetic order is undecided, since the lowest states are too close to rank with confidence.", "The gap depends on the order: in r²SCAN and on the same k-points, another state, with opposed spins and no net moment, has a gap that is 0.10 eV wider."]}, "run_times": {"this_property": ["Our DFT code, r²SCAN single point with Bader charges (14 atoms, 144 k-points, spin-polarised): 2.1 min on 4 vCPUs (Intel Xeon)."]}}